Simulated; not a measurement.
{"formula": "TiAt2", "space_group": "P-3m1", "property": "phonon spectrum", "method": {"name": "harmonic phonons by finite displacements in r²SCAN+rVV10", "program": "The DFT code for the forces and phonopy 4.13 for the interpolation, with our own scripts for the force constants and sums", "known_error": "In our tests of r²SCAN on magnetic insulators, mostly with a U, the highest optical frequency at Γ, without any longitudinal shift, was typically 1% from the measured one and at worst 35% (17 crystals), and the entropy, which lacks the spins' part, up to 22% too low (4)."}, "notes": ["The force constants are from frozen waves at 6 distinct wavevectors, on a superlattice that is at least 8 Å across.", "Its magnetic state has less symmetry than its space group, as has any distortion that comes with it, which can split modes, and where it makes two kinds of one named point, the softer is listed.", "The LO–TO splitting is from Born charges and ε∞ found by perturbation theory with PBEsol+U, on the crystal as relaxed in PBEsol+U, with a U of 4 eV on Ti, so the longitudinal modes and the highest frequency are less sure than the rest.", "The optical frequencies at Γ are without the shift of the longitudinal modes.", "The sums over the modes are given whether or not the crystal survives to each temperature, and leave out anharmonicity, thermal expansion and the spins' part.", "An instability between the calculated wavevectors could be missed, as could a weak one to a uniform strain.", "The Debye temperature is that of a Debye spectrum with the same mean frequency, and can lie far from the usual one, which rests on the sound waves.", "The dispersion's lines are in the reciprocal axes of the conventional cell, and run from Γ up to the wave that doubles the primitive cell. A point with * is interpolated, which is least sure for the lowest branches, and can make a real mode imaginary. At ζ = 0 the longitudinal modes have their shift for that direction. On a superlattice under 10 Å across, a low mode with * can be off by half or more, as one was in our test of HfVGe. The moments make some equivalent directions unlike. Each line is only one of those, and its indices don't say which.", "The vibrations are calculated without spin–orbit coupling, which can shift them with such heavy atoms.", "The remaining notes are on the crystal's structure and ground state.", "Nearly all the compounds of At from which the hull is built are copies of like elements' compounds, so a missing competing phase is likelier than usual.", "Spin–orbit coupling, left out unless a result names it, is strong in At. In our r²SCAN tests it raised four astatides' formation energies by 0.2 eV per At atom, lowered KAtF₄'s by as much, and narrowed the astatides' gaps by up to 0.9 eV.", "A non-collinear magnetic order, of which none was calculated, may be lower.", "Without a U, the gap in r²SCAN+rVV10 of a compound with moments on an open d shell can be several times too narrow.", "r²SCAN+rVV10 can choose the wrong magnetic order, or give one to a crystal that really has none."], "caution": "Some of these results are doubtful; see the notes after them.", "values": {"has_imaginary_modes": false, "highest_frequency_cm-1": 206, "optical_frequencies_at_gamma_cm-1": [64, 64, 85, 179, 183, 197], "highest_longitudinal_frequency_at_gamma_cm-1": 206, "frequencies_at_zone_boundary_cm-1": {"A": [15, 15, 31, 62, 62, 80, 179, 183, 204], "L": [38, 45, 64, 64, 69, 84, 159, 169, 184], "M": [45, 46, 61, 62, 69, 84, 158, 168, 187]}, "dispersion_cm-1": {"(ζ, 0, 0)": {"ζ = 0": [0, 0, 0, 64, 64, 85, 182, 197, 202], "ζ = 1/8*": [14, 15, 25, 64, 66, 83, 180, 193, 199], "ζ = 1/4*": [30, 30, 44, 65, 71, 79, 175, 181, 193], "ζ = 3/8*": [42, 43, 54, 64, 72, 80, 165, 171, 188], "ζ = 1/2": [45, 48, 60, 62, 69, 83, 158, 169, 186]}, "(ζ, ζ, 0)": {"ζ = 0": [0, 0, 0, 64, 64, 85, 180, 197, 204], "ζ = 1/6*": [30, 43, 46, 68, 69, 79, 168, 183, 188], "ζ = 1/4*": [41, 49, 57, 66, 72, 80, 161, 175, 177], "ζ = 1/3*": [46, 50, 50, 73, 73, 80, 165, 170, 171], "ζ = 1/2": [45, 48, 60, 62, 69, 83, 158, 169, 186]}, "(0, 0, ζ)": {"ζ = 0": [0, 0, 0, 64, 64, 85, 179, 183, 206], "ζ = 1/8*": [6, 6, 11, 63, 64, 85, 179, 183, 205], "ζ = 1/4*": [11, 11, 21, 63, 63, 83, 179, 183, 205], "ζ = 3/8*": [14, 14, 28, 62, 62, 81, 179, 183, 204], "ζ = 1/2": [15, 15, 31, 62, 62, 80, 179, 183, 204]}}, "density_of_states": {"bin_width_cm-1": 20, "percent_of_modes": [2, 11, 20, 27, 7, 0, 0, 1, 20, 12, 0]}, "mean_frequency_cm-1": 97, "mean_frequency_by_element_cm-1": {"Ti": 162, "At": 64}, "debye_temperature_of_the_mean_frequency_K": 186, "widest_gap_cm-1": 73, "branch_groups": [{"branches": 6, "range_cm-1": [0, 85], "kinetic_energy_percent": {"At": 95}}, {"branches": 3, "range_cm-1": [158, 206], "kinetic_energy_percent": {"Ti": 89, "At": 11}}], "zero_point_energy_meV_per_atom": 18.0, "vibrational_free_energy_meV_per_atom": {"50 K": 16, "100 K": 6, "200 K": -27, "298 K": -73, "600 K": -257, "1000 K": -560}, "vibrational_entropy_J_per_K_mol_atoms": {"50 K": 11.7, "100 K": 24.0, "200 K": 39.5, "298 K": 49.1, "600 K": 66.4, "1000 K": 79.1}, "isochoric_heat_capacity_J_per_K_mol_atoms": {"50 K": 14.6, "100 K": 20.6, "200 K": 23.7, "298 K": 24.3, "600 K": 24.8, "1000 K": 24.9}, "isochoric_specific_heat_at_298_K_J_per_g_K": 0.156, "mean_on_site_force_constant_N_per_m": {"Ti": 79, "At": 64}, "rms_displacement_along_one_axis_at_298_K_Å": {"Ti": 0.137, "At": 0.132}, "rms_displacement_along_one_axis_at_0_K_Å": {"Ti": 0.053, "At": 0.039}, "rms_displacement_by_axis_at_298_K_Å": {"Ti": {"c": 0.137, "perpendicular to c": 0.137}, "At": {"c": 0.133, "perpendicular to c": 0.131}}}, "structure": {"cell": {"a": 4.233, "c": 6.988}, "sites": [["Ti", "1a", 0, 0, 0], ["At", "2d", "1/3", "2/3", 0.2485]], "relaxed_in": "r²SCAN+rVV10", "starting_structure": "a guess, made by putting other elements into another crystal's structure, with its cell estimated from like compounds, by learned potentials and a fit to DFT's volumes"}, "ground_state": {"method": "r²SCAN+rVV10", "program": "dft", "energy_above_hull_meV_per_atom": 0, "magnetic_order": "antiferromagnetic"}, "notes_on_the_results": {"notes": ["The zone's boundary is listed only where a wave doubles the cell. The softest mode there has 89% of its kinetic energy on At and 11% on Ti, and moves the atoms mostly perpendicular to c.", "The displacements are rough, since they rest on long waves that slide layers, chains or molecules past one another.", "The forces are those of its calculated antiferromagnetic order at 0 K.", "The remaining notes are on the crystal's structure and ground state.", "In its magnetic order, a distortion strains the crystal by up to 0.2%, which is averaged out in the structure that is given."]}, "run_times": {"this_property": ["r²SCAN+rVV10 single point, 35 runs (spin-polarised): from 36 s (6 atoms, 240 k-points) to 16 min (12 atoms, 120 k-points) on 16 vCPUs, summing to 2.8 h.", "PBEsol+U single point, 4 runs (6 atoms, spin-polarised): from 9 s (24 k-points, light settings) to 21 s (48 k-points) on 4 vCPUs (Intel Xeon), summing to 63 s.", "PBEsol+U search for the lowest filling of the orbitals, 2 runs (6 atoms, spin-polarised, light settings): 13 s (12 k-points) and 37 s (18 k-points) on 4 vCPUs (Intel Xeon).", "PBEsol+U relaxation (6 atoms, 48 k-points, spin-polarised, 25 steps): 5.8 min on 4 vCPUs (Intel Xeon).", "PBEsol+U relaxation (6 atoms, 168 k-points, spin-polarised, 6 steps): 34 s on 16 vCPUs (AMD EPYC).", "PBEsol+U single point with band energies (6 atoms, 168 k-points, bands at 95 k-points, spin-polarised): 10 s on 16 vCPUs (AMD EPYC).", "PBEsol+U single point with band energies (6 atoms, 168 k-points, bands at 38 k-points, spin-polarised): 43 s on 4 vCPUs (Intel Xeon).", "PBEsol+U DFPT permittivity and Born charges with their ground state, 2 runs (6 atoms, spin-polarised): 1.9 min (72 k-points, 144-point k-mesh for the field's response in a reduced basis) and 10 min (240 k-points, 768-point k-mesh for the field's response in a reduced basis) on 16 vCPUs.", "phonopy, phonon spectrum and thermal properties from given force constants (3 atoms): 2 s on 4 vCPUs (AMD EPYC).", "phonopy, phonon density of states from given force constants (3 atoms): 2 s on 4 vCPUs (AMD EPYC).", "phonopy, phonon dispersion from given force constants (3 atoms): 1 s on 4 vCPUs (AMD EPYC).", "Together these used 50 vCPU-hours."]}}